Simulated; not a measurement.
{"title": "W dissolved in Ti₂AlC", "series": ["Guests in Ti₂AlC, between the sites", "Guests in Ti₂AlC, on the Al site", "Guests in Ti₂AlC, on the Ti site", "W in conducting carbides, between the sites", "W in conducting carbides, on a metal's site"], "method": "Plane-wave PAW DFT in our DFT code, in a neutral periodic cell of the ideal crystal, of fixed size, at 0 K, with no zero-point energy or spin–orbit coupling. The learned potential PET-OMat-S 1.0 proposed starting structures, and gives none of the values. r²SCAN relaxed them with quicker settings: a 2×2×2 k-mesh, a smearing of 0.2 eV, coarser grids, larger cores for a host's late metals, and plane waves that fade out around 390 eV. r²SCAN's energies are single points at those structures, on a 6×6×5 mesh (interpolated from a coarser one) with that cutoff at 390 eV and a search for lower electronic and magnetic states, and are extrapolated from a smearing of 0.1 eV to none. PBEsol, RPBE and optB86b-vdW gave single points on the coarse mesh, with spin only where r²SCAN has moments and with those structures stretched to each one's own lattice, and take r²SCAN's correction for the mesh.", "definitions": "A solution energy is that of putting one guest atom in the crystal, and is positive where that costs energy. The guest comes from body-centred cubic W. A removed host atom joins its own pure element (hexagonal close-packed Ti; face-centred cubic Al; diamond), so energies for different sites aren't for one equilibrium. A relaxation volume is by how much the defect would swell the crystal at a fixed shape (which the bulk modulus also assumes), from the cell's pressure. The strain energy is roughly what that swelling would take off the solution energy, and hasn't been taken off.", "known_errors": "These solution energies haven't been checked against measurements. In tests, a final mesh 1.6 times as dense moved 9 solution energies by 0.03 eV on average (0.9% of their size, and 0.06 eV at most). Cells of twice the size moved 15 solution energies by 0.05 eV on average (1.4% of their size, and 0.19 eV at most). VASP in our DFT code's place moved 9 solution energies by 0.01 eV on average (0.3% of their size, and 0.03 eV at most).", "doubts": ["Some of these results are doubtful; see the notes after them."], "host": {"name": "Ti₂AlC", "structure": "layered MAX phase", "space_group": "P6_3/mmc (194)", "r²SCAN lattice constants, Å": [3.055, 3.055, 13.717], "r²SCAN bulk modulus, GPa": 147, "supercell": "128 sites, at least 12.22 Å from their images", "formation energy, eV per atom": {"r²SCAN": -0.83, "PBEsol": -0.77, "RPBE": -0.74, "optB86b-vdW": -0.77}, "r²SCAN mean Bader charges, e": {"Ti": 1.45, "Al": -0.82, "C": -2.07}}, "sites": {"on the Ti site": {"solution energy, eV": {"against pure Ti": {"r²SCAN": 0.82, "PBEsol": 0.6, "RPBE": 0.65, "optB86b-vdW": 0.66}}, "agreement": "r²SCAN, PBEsol, RPBE and optB86b-vdW put it from 0.60 to 0.82 eV, a spread of 27% of r²SCAN's value.", "in r²SCAN": {"guest's nearest atoms' distances, Å": {"C": [2.09, 2.09, 2.09]}, "guest's Bader charge, e": 0.35, "guest's Bader volume, Å³": 18.3, "guest's moment, μB": 0.0, "relaxation volume, Å³": -3.0, "those distances in the perfect crystal, Å": {"C": [2.1, 2.1, 2.1]}, "guest's distance from the site, Å": 0.01, "largest move of a host atom, Å": 0.04, "strain energy of the fixed cell, eV": 0.0, "atoms around the guest (x y z from it, Å)": "C 0.00 1.76 1.14; C 1.52 -0.88 1.14; C -1.52 -0.88 1.14; Al -1.50 0.86 -2.27; Al 1.50 0.86 -2.27; Al 0.00 -1.73 -2.27; Ti -1.53 0.89 2.29; Ti 1.54 0.89 2.29; Ti 0.00 -1.77 2.29; Ti -3.06 0.00 -0.02; Ti -1.53 -2.65 -0.02; Ti 3.06 0.00 -0.02; Ti -1.53 2.65 -0.02; Ti 1.53 -2.65 -0.02; Ti 1.53 2.65 -0.02"}}, "on the Al site": {"solution energy, eV": {"against pure Al": {"r²SCAN": 2.51, "PBEsol": 2.48, "RPBE": 2.43, "optB86b-vdW": 2.41}}, "agreement": "r²SCAN, PBEsol, RPBE and optB86b-vdW put it from 2.41 to 2.51 eV, a spread of 4% of r²SCAN's value.", "in r²SCAN": {"guest's nearest atoms' distances, Å": {"Ti": [2.77, 2.77, 2.79, 2.79, 3.02, 3.02], "Al": [2.83, 2.84, 3.02, 3.05, 3.19, 3.21]}, "guest's Bader charge, e": -1.91, "guest's Bader volume, Å³": 29.4, "guest's moment, μB": 0.0, "relaxation volume, Å³": -3.4, "those distances in the perfect crystal, Å": {"Ti": [2.89, 2.89, 2.89, 2.89, 2.89, 2.89], "Al": [3.05, 3.05, 3.05, 3.05, 3.05, 3.05]}, "guest's distance from the site, Å": 0.27, "largest move of a host atom, Å": 0.09, "strain energy of the fixed cell, eV": 0.0, "atoms around the guest (x y z from it, Å)": "Ti 0.23 1.59 -2.26; Ti 0.23 1.59 2.26; Ti -1.28 -1.03 2.26; Ti -1.28 -1.03 -2.26; Al -1.28 2.53 0.00; Al -2.84 -0.19 0.00; Al 1.72 2.48 0.00; Ti 1.72 -1.01 2.27; Ti 1.72 -1.01 -2.27; Al -1.30 -2.76 0.00; Al 3.19 -0.13 0.00; Al 1.69 -2.72 0.00"}}, "added, as an interstitial": {"solution energy, eV": {"r²SCAN": 2.71, "PBEsol": 2.58, "RPBE": 2.6, "optB86b-vdW": 2.57}, "agreement": "r²SCAN, PBEsol, RPBE and optB86b-vdW put it from 2.57 to 2.71 eV, a spread of 5% of r²SCAN's value.", "in r²SCAN": {"form": "The guest is on a site of Ti, 0.07 Å from its centre. Empty or shared sites: Al (3.0 Å from the guest), Al (5.3 Å from the guest). An atom of Ti (2.6 Å from the guest) lies off the sites, 2.45 Å from an atom of Al. An atom of Al (4.3 Å from the guest) lies off the sites, 2.41 Å from an atom of Al. An atom of Al (6.1 Å from the guest) lies off the sites, 2.41 Å from an atom of Al.", "guest's nearest atoms' distances, Å": {"C": [2.08, 2.09, 2.1], "Ti": [2.62]}, "guest's moment, μB": 0.06, "relaxation volume, Å³": 11.6, "atoms around the guest (x y z from it, Å)": "C 0.04 1.77 -1.10; C -1.50 -0.88 -1.16; C 1.56 -0.85 -1.12; Ti 1.18 0.20 2.33; Al -1.47 0.80 2.30; Ti -1.50 0.91 -2.27; Ti 0.05 -1.77 -2.27; Ti 1.59 0.91 -2.24; Ti -3.01 -0.01 0.01; Ti 1.56 -2.59 0.09; Ti -1.49 2.64 0.07; Ti -1.53 -2.64 0.01; Ti 1.58 2.63 0.12; Al -0.17 -2.01 2.31; Ti 3.10 0.02 0.10", "strain energy of the fixed cell, eV": 0.03}}}, "notes_on_the_results": {"doubts": ["With the quicker settings r²SCAN also found a structure 0.17 eV under the lowest interstitial, in which the defect has come apart or disordered the host. It isn't counted."]}, "run_times": ["r²SCAN relaxation of the perfect supercell, in our DFT code (128 atoms): 74 s on 16 vCPUs (AMD EPYC).", "r²SCAN single points at the full cutoff, on the fine mesh with a search for lower electronic states, and on the coarse mesh, in our DFT code, 3 runs (128 atoms): 352 to 1,098 s each on 32 vCPUs (AMD EPYC).", "single points in PBEsol, RPBE, optB86b-vdW, in our DFT code, 3 runs (128 atoms): 175 to 198 s each on 8 vCPUs (AMD EPYC).", "relaxations of a reference crystal or molecule in each functional, in our DFT code, 10 runs (1 to 8 atoms): 4 to 49 s each on 8 vCPUs (AMD EPYC, Intel Xeon).", "a search for single sites' forms with the learned potential PET-OMat-S 1.0, which only proposes structures, 2 runs (128 atoms): 105 to 107 s each on 4 vCPUs (AMD EPYC).", "r²SCAN relaxations of one site, in our DFT code, 2 runs (128 atoms): 265 to 1,180 s each on 8 vCPUs (AMD EPYC).", "a search for forms and paths with the learned potential PET-OMat-S 1.0, which only proposes structures, 2 runs (129 atoms): 3,197 to 3,477 s each on 8 vCPUs (AMD EPYC).", "a stretch of the search for the lowest path, which is many r²SCAN relaxations and elastic bands, in our DFT code, 17 runs (129 atoms): 1,870 to 8,723 s each on 16 vCPUs (AMD EPYC, Intel Xeon).", "a stretch of the search for the lowest path, which is many r²SCAN relaxations and elastic bands, in our DFT code (129 atoms): 514 s on one H100.", "r²SCAN single points at the full cutoff, on the fine mesh with a search for lower electronic states, and on the coarse mesh, in our DFT code, 7 runs (129 atoms): 27 to 61 s each on one H100.", "single points in PBEsol, RPBE, optB86b-vdW, in our DFT code (129 atoms): 72 s on one H100.", "single points in HSE06, in our DFT code (129 atoms): 86 s on one H100."]}